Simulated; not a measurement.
{"formula": "Fr2PdC2", "space_group": "P-3m1", "property": "effective masses", "method": {"name": "r²SCAN without spin–orbit coupling or phonons, as the bare bands' conductivity masses, averaged over each edge's carriers at 300 K", "program": "The DFT code and BoltzTraP2 26.3.1", "known_error": "In our tests against HSE06 with spin–orbit coupling, r²SCAN's mean masses were 8% off for the electrons of 12 semiconductors and 13% off for the holes of nine, which were mostly too light."}, "notes": ["A carrier's mass is the harmonic mean over directions.", "The distance to the next band is the least at one k-point, among the states within 0.1 eV of the edge.", "Spin–orbit coupling on its heavy atoms can change the masses markedly.", "The remaining notes are on the crystal's structure and ground state.", "Nearly all the compounds of Fr from which the hull is built are copies of like elements' compounds, so a missing competing phase is likelier than usual.", "In an intermetallic compound, boride, carbide or silicide of a transition metal, the gap in r²SCAN can be too wide as well as too narrow."], "caution": "Some of these results are doubtful; see the notes after them.", "structure": {"cell": {"a": 5.806, "c": 5.283}, "sites": [["Fr", "2d", "1/3", "2/3", 0.2685], ["Pd", "1a", 0, 0, 0], ["C", "2c", 0, 0, 0.3805]], "relaxed_in": "r²SCAN", "starting_structure": "a guess, made by putting other elements into another crystal's structure, with its cell estimated from like compounds, by learned potentials and a fit to DFT's volumes"}, "values": {"electron_mass_mₑ": 0.48, "electron_masses_by_direction_mₑ": {"in the ab plane": 0.85, "along c": 0.26}, "electron_density_of_states_mass_mₑ": 0.98, "effective_density_of_conduction_states_at_300_K_per_cm3": 2.4e+19, "conduction_bottom_at": "A", "distance_to_the_next_conduction_band_eV": 0.0, "hole_mass_mₑ": 0.77, "hole_masses_by_direction_mₑ": {"in the ab plane": 16, "along c": 0.27}, "hole_density_of_states_mass_mₑ": 5.5, "effective_density_of_valence_states_at_300_K_per_cm3": 3.3e+20, "valence_top_at": "L", "distance_to_the_next_valence_band_eV": 0.0}, "ground_state": {"method": "r²SCAN", "program": "dft", "energy_above_hull_meV_per_atom": 45, "magnetic_order": "none"}, "notes_on_the_results": {"notes": ["Two bands meet at the conduction bottom, to within 5 meV.", "HSE06 puts the conduction bottom at L, so the electrons' masses may differ from these."]}, "run_times": {"this_property": ["r²SCAN single point with band energies, 4 runs (5 atoms, 80 k-points): from 12 s (bands at 51 k-points) to 28 s (bands at 248 k-points) on 4 vCPUs (Intel Xeon), summing to 93 s.", "r²SCAN single point with band energies, 2 runs (5 atoms, 80 k-points, bands at 320 k-points): 12 to 14 s each on 16 vCPUs (Intel Xeon).", "BoltzTraP2, band interpolation and Boltzmann transport (5 atoms, 4 bands, 690 irreducible k-points): 44 s on 4 vCPUs (Intel Xeon).", "Together these used 16 vCPU-minutes."]}}